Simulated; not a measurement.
{"reaction": "Rh(acac)(cod) + TiCl4 → Rh(cod)Cl + Ti(acac)Cl3", "what": "Exchange of ligands in the gas: acac on Rh changes places with Cl on the Ti of TiCl4.", "abbreviations": {"acac": "acetylacetonate, C5H7O2", "cod": "1,5-cyclooctadiene, C8H12"}, "about": "One reaction of two uncharged molecules in the gas. The first is a precursor for atomic layer or chemical vapour deposition, a fragment of one or the product of its earlier exchanges, and the other a co-reactant, etchant, by-product or radical that it may meet. Such reactions run where doses overlap, and are only analogues of those on a surface. The reaction was listed by rule, so the same pair may react faster in another way, and its molecules may never have been made. Each is taken as a monomer, though some, such as BH3 and many of Al's, dimerise. Formulas show which atoms are joined, and no multiple bonds.", "method": {"program": "PySCF 2.15.1, in Gaussian basis sets with density fitting. Elements beyond Kr have scalar-relativistic core potentials, and lighter ones no relativity.", "search": "The learned potential OrbMol-v2 searched each molecule's shapes, conformers and spins. It sought the path from random guesses with the bonds half made, and by drawing the free molecules together, and followed each saddle down on both sides. Isomers of one complex are taken to interconvert freely.", "structures": "The lowest few forms of each molecule and the lowest path's saddles were relaxed in ωB97X-D3(BJ), in def2-TZVP with def2-SVP on C and H. So were that path's intermediates, and the reactants' complex and the deepest one where the potential binds them by over 34 kJ/mol, in one whole spin. That functional also gave the harmonic vibrations (by finite differences), the dipoles, the Mayer bond orders and the Hirshfeld charges, whose free atoms are spherical, spin-restricted Hartree–Fock ones.", "energies": "Single points on those structures in def2-TZVPD, with no counterpoise correction. ωB97M-V is the main method, and each molecule has the spin that is lowest in it. Open shells are unrestricted, and so is a singlet saddle, pair's complex or molecule with a partly filled d shell, where ωB97X-D3(BJ) finds that lower. Those states were tested for stability only in that functional, from which the others start. The d⁰ molecules of Cr, Ru and Os were tested too, unless a doubt says otherwise, but are taken as open shells only where all four functionals prefer that by 8 kJ/mol or more, since exact exchange favours it. Other singlet molecules are restricted and untested. r²SCAN has no exact exchange, and usually puts barriers too low. Spin–orbit coupling is left out, but for the levels of free O, OH and halogen atoms, which are from separate first-order PBE0 runs in our DFT code.", "thermal_terms": "Ideal gases at 1 bar, of rigid rotors with unscaled harmonic vibrations, each in one conformer. The entropy of modes under about 100 cm⁻¹ is damped by Grimme's formula. All the methods share these terms."}, "known_errors": ["Against measurements on small molecules, ωB97M-V missed three of our five marks. Its reaction enthalpies are off by 7 kJ/mol on average (8%) in 27 cases with no transition metal, which passed, and by 20 (24%) in 14 with one, which missed. Its 16 rates of abstraction are off threefold on average, which passed. Its 12 other rates are off twentyfold, and their changes between like cases by 106%, which missed. The worst are its only two of transition metals: Ti(NMe2)4 with NH3 is ten million times too slow, for no known reason, and Fe(CO)4 with H2, which changes spin, 20,000 times too fast. Its 20 activation energies are off by 7 kJ/mol (42%), which missed. In that order CCSD(T), which lacks that Ti case, is off by 6%, 16%, elevenfold, eightfold and 21%. Four more cases have no calculated rate. Nearly all the rates are of silanes and germanes, and none is of Mo, W, Ru, Rh or Ir, nor of an exchange between centres, a silylation, an addition to an oxo or a transfer of O.", "In 47 random cases with a rate, most of them small, a separate search from other random starts gave one over ten times higher in 1 (2%), by 300,000 times, and over ten times lower in 2.", "DFT refines only the potential's lowest saddle for a stage, unless that fails. "], "molecules": {"Rh(acac)(cod)": {"spin": "singlet", "reacting_bonds": ["Rh–O 2.05 Å, order 0.35; summed over that group's 2 donor atoms, 0.70"], "charges_e": ["Rh +0.34"], "dipole_D": 0.47, "symmetry_number": 2}, "TiCl4": {"spin": "singlet", "reacting_bonds": ["Ti–Cl 2.16 Å, order 1.20"], "dipole_D": 0.0, "symmetry_number": 12}, "Rh(cod)Cl": {"spin": "singlet", "reacting_bonds": ["Rh–Cl 2.27 Å, order 0.83"], "charges_e": ["Rh +0.36"], "dipole_D": 5.62, "symmetry_number": 1}, "Ti(acac)Cl3": {"spin": "singlet", "reacting_bonds": ["Ti–O 1.90 Å, order 0.69; summed over that group's 2 donor atoms, 1.19"], "dipole_D": 7.72, "symmetry_number": 1}}, "reaction_enthalpy_at_298_K_kJ_mol": {"ωB97M-V": 23.4, "PW6B95-D3(BJ)": 15.6, "PBE0-D3(BJ)": 17.3, "r²SCAN-D4": 25.9, "range": "10.3 kJ/mol, 50% of their mean size", "signs": "agree"}, "of_which_zero_point_kJ_mol": -2.1, "reaction_entropy_at_298_K_J_mol_K": 31.6, "ωB97M-V_reaction_free_energy_at_1_bar_kJ_mol": {"100 °C": 11.7, "200 °C": 8.7, "300 °C": 5.7, "400 °C": 2.7}, "paths": [{"whole_spin": "singlet", "tries": 208, "path": "The lowest found, which DFT didn't confirm whole, so it has no rate. A lower one may exist.", "stages": [{"no_saddle_in_DFT": "The potential has one between the reactants' complex and an intermediate with both the old and the new bonds. DFT converged no saddle from it.", "electronic_energy_of_the_potentials_saddle_over_the_free_reactants_kJ_mol": {"ωB97M-V": -45.8, "PW6B95-D3(BJ)": -48.9, "PBE0-D3(BJ)": -39.4, "r²SCAN-D4": -34.0, "range": "14.9 kJ/mol, 35% of their mean size", "signs": "agree"}}, {"no_saddle_in_DFT": "The potential has one between an intermediate with both the old and the new bonds and the products' complex. Its run crashed, or ran out of time or memory."}], "lowest_complexes_found": [{"what": "the products' complex", "enthalpy_over_the_free_reactants_at_298_K_kJ_mol": {"ωB97M-V": -123.4, "PW6B95-D3(BJ)": -128.9, "PBE0-D3(BJ)": -121.3, "r²SCAN-D4": -112.3, "range": "16.6 kJ/mol, 14% of their mean size", "signs": "agree"}, "entropy_at_298_K_J_mol_K": -180.5, "parting": ["Rh–O 3.08 Å, order 0.00", "Ti–Cl 2.49 Å, order 0.62"], "forming": ["Rh–Cl 2.39 Å, order 0.49", "Ti–O 1.90 Å, order 0.73; summed over that group's 2 donor atoms, 1.24"], "other_bonds_between_the_two": ["Rh–Cl 2.40 Å, order 0.46"], "charge_on_the_first_reactants_atoms_e": 0.3}, {"what": "an intermediate with both the old and the new bonds", "enthalpy_over_the_free_reactants_at_298_K_kJ_mol": {"ωB97M-V": -86.1, "PW6B95-D3(BJ)": -93.0, "PBE0-D3(BJ)": -80.6, "r²SCAN-D4": -74.5, "range": "18.5 kJ/mol, 22% of their mean size", "signs": "agree"}, "entropy_at_298_K_J_mol_K": -184.9, "parting": ["Rh–O 2.21 Å, order 0.06", "Ti–Cl 2.40 Å, order 0.71"], "forming": ["Rh–Cl 2.40 Å, order 0.47", "Ti–O 1.92 Å, order 0.70; summed over that group's 2 donor atoms, 0.98"], "other_bonds_between_the_two": ["Rh–Cl 2.91 Å, order 0.19"], "charge_on_the_first_reactants_atoms_e": 0.38}]}], "run_times": ["search over shapes, conformers and spins, with the learned potential OrbMol-v2 (35 atoms): 163 s on 16 vCPUs (AMD EPYC).", "ωB97X-D3(BJ) relaxations and vibrations, and single points in four functionals, in PySCF, 2 runs (18 to 35 atoms): 1,382 to 6,096 s each on 16 vCPUs (AMD EPYC).", "search over shapes, conformers and spins, with the learned potential OrbMol-v2, 3 runs (5 to 22 atoms): 18 to 69 s each on 4 vCPUs (Intel Xeon).", "ωB97X-D3(BJ) relaxations and vibrations, and single points in four functionals, in PySCF, 2 runs (5 to 22 atoms): 186 to 3,801 s each on 8 vCPUs (AMD EPYC).", "search for a reaction's path, with the learned potential OrbMol-v2, 2 runs (40 atoms): 4,203 to 4,537 s each on 16 vCPUs (AMD EPYC).", "ωB97X-D3(BJ) saddle search and vibrations, and single points in four functionals, in PySCF (40 atoms): 54,048 s on 32 vCPUs (AMD EPYC).", "a saddle search in PySCF, with no result as it passed its time limit: 60,004 s on 32 vCPUs (AMD EPYC).", "a saddle search in PySCF, with no result as it passed its time limit: 60,004 s on 60 vCPUs (AMD EPYC).", "ωB97X-D3(BJ) relaxation of a complex, its vibrations, and single points in four functionals, in PySCF, 2 runs (40 atoms): 19,592 to 24,479 s each on 32 vCPUs (Intel Xeon)."]}